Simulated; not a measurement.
{"material": "F-43m CdTe(111)B on Fm-3m HfO₂(111)", "family": "junctions of semiconductors and insulators", "design": {"substrate": "HfO2 Fm-3m", "film": "CdTe", "fit": 1}, "method": "One abrupt interface between two stoichiometric slabs in vacuum, at 0 K, with the film strained to the substrate. Indices are on the axes of each space group's standard setting. Each crystal was relaxed beforehand in r²SCAN+rVV10 in VASP. The learned potential PET-MAD ranked its faces and endings, and with D3 chose the arrangement, and but for magnetic metals and some other magnets set the film's thinning and inner displacements and each slab's far face, which DFT holds as they are. r²SCAN+rVV10 in our DFT code (PAW, 480 eV, dipole correction) relaxed up to 6 Å on each side of the interface, and the same atoms of each slab alone, for up to three pairs of endings. The values are those of the pair with the highest work of separation less the cost of its two cuts, which is the potential's less what the bare slabs gain in DFT. Band edges are those of the unstrained bulk crystals in HSE06, plus any spin–orbit shift from r²SCAN in VASP, lined up by the atoms' potentials in each slab's middle, and followed to the interface along any field there.", "check_against_measurements": {"summary": "The valence offsets were compared with published measurements on 103 pairs, whatever face was measured, and the conduction offsets on 40, many of them derived from measured gaps. They were 0.91 and 0.93 eV off (root mean square). Half of the valence offsets were within 0.38 eV, but 19 missed by over 1 eV, and the worst by 3.9 eV. Sorted afterwards, those with a face that is said to be made neutral by a partly filled plane, or with a warning of a field, did no better than predicting no change, and those with a gap of over 6 eV were about 1.2 eV off. The work and the dipole are unchecked. About a fifth of the library was added after this comparison: most of its magnets, ordered alloys and semimetals, every crystal of over 24 atoms, and those with Pr, Nd or a noble gas.", "properties": {"valence offset": {"bar": "missed, with a mean error in a change of 0.92 eV, against a bar of 0.35 and 1.76 for predicting no change", "least_change_taken_as_resolved": "0.95 eV"}, "conduction offset": {"bar": "missed, with a mean error in a change of 0.70 eV, against a bar of 0.35 and 1.42 for predicting no change", "least_change_taken_as_resolved": "0.95 eV"}}}, "known_limit": "Our DFT code often warns that a k-mesh, which is shifted off Γ, lacks the crystal's symmetry. For 107 bulk crystals with that warning, the HSE06 gaps were within 0.1 eV of VASP's. Its effect on the slabs is untested.", "warnings": ["Nothing tests how far the two crystals would react in time, or whether this interface could be grown. Other faces, endings or oxygen contents can give very different values."], "caution": "Some of these results are doubtful; see the notes after them.", "substrate": {"formula": "HfO2", "space_group": "Fm-3m", "lattice_lengths_A": [5.038, 5.038, 5.038], "face": "(111)", "cells_in_the_ending": 1, "outer_planes_before_relaxing": "O, Hf at 0.7 Å, O at 1.5 Å, O at 2.9 Å", "on_the_relaxed_bare_face": "each element's outermost atom lies at a depth of 0.0 Å for O and 0.8 Å for Hf", "hse06_gap_eV": 5.43, "r2scan_rvv10_gap_without_spin_orbit_coupling_eV": 4.29, "spin_orbit_coupling_included": true, "bare_ionisation_energy_eV": 7.87, "bare_electron_affinity_eV": 2.43}, "film": {"formula": "CdTe", "space_group": "F-43m", "lattice_lengths_A": [6.527, 6.527, 6.527], "face": "(111)B", "cells_in_the_ending": 4, "outer_planes_before_relaxing": "Cd, Te₄ at 2.8 Å", "on_the_relaxed_bare_face": "each element's outermost atom lies at a depth of 0.0 Å for Cd and 0.7 Å for Te", "note": "The lattice lengths are the unstrained crystal's, and the bare levels the strained film's.", "hse06_gap_eV": 1.29, "r2scan_rvv10_gap_without_spin_orbit_coupling_eV": 1.17, "spin_orbit_coupling_included": true, "bare_ionisation_energy_eV": 5.3, "bare_electron_affinity_eV": 4.01}, "fit": "4 cells of CdTe(111)B on 7 of HfO₂(111), with [1-10] along [2-31], in 76.9 Å² and 195 atoms; the film is strained by +2.1% and +2.1% in the plane and −1.7% along its normal", "values": {"valence_offset_eV": 2.42, "conduction_offset_eV": -1.72, "work_of_separation_J_per_m2": 0.45, "shortest_distance_across_A": 2.15, "interface_dipole_eV": -0.15, "alignment": "straddling (type I), with the lower conduction edge in CdTe and the higher valence edge in CdTe"}, "standard_errors": {}, "definitions": {"valence_offset_eV": "The film's valence edge less the substrate's.", "conduction_offset_eV": "The film's conduction edge less the substrate's.", "work_of_separation_J_per_m2": "The energy to part the interface into two relaxed slabs, with the film still strained.", "shortest_distance_across_A": "The shortest distance between an atom of the substrate and one of the film.", "interface_dipole_eV": "How far joining raises the film's levels against the substrate's, from where a common vacuum level puts them."}, "search": ["the learned potential PET-MAD, with D3's dispersion, relaxed 32 placings of 2 pairs of endings, and has a work of separation of 0.49 J/m² for this one", "HfO₂ ends, before relaxing and in one cell of its face, in O, Hf at 0.7 Å, O at 1.5 Å, O at 2.9 Å", "CdTe(111)B is made neutral by a partly filled outer plane, and ends, before relaxing and in 4 cells of its face, in Cd, Te₄ at 2.8 Å"], "other_endings": ["in the same DFT with CdTe ending in Te₃, Cd₄ at 0.9 Å, which ranks 0.35 J/m² behind: valence offset +1.73 eV, conduction offset −2.41 eV, dipole −0.21 eV and work of separation 0.23 J/m², with a bare ionisation energy of 5.93 eV for CdTe and Te–O nearest across (its joined cell's furthest atom, of Cd, moved 0.65 Å)"], "bonding": "shortest distance across 2.15 Å (Cd–O, the film's atom first); contacts within 1.17 times their covalent radii and 0.7 Å of both atoms' shortest: Cd–O 1.3 per nm² at 2.15 Å, Te–Hf 1.3 per nm² at 3.20 Å", "structure": {"cell_A": [[-1.781, 9.255, 0.0], [-7.125, -6.17, 0.0], [0.0, 0.0, 53.76]], "symbols": "O Hf O O Hf O O Hf O O Hf O O Hf O O Hf O O Hf O O Hf O O Hf O O Hf O O Hf O O Hf O O Hf O O Hf O O Hf O O Hf O O Hf O O Hf O O Hf O O Hf O O Hf O O Hf O O Hf O O Hf O O Hf O O Hf O O Hf O O Hf O O Hf O O Hf O O Hf O O Hf O O Hf O O Hf O O Hf O O Hf O O Hf O O Hf O O Hf O O Hf O O Hf O O Hf O O Hf O O Hf O O Hf O O Hf O O Hf O O Hf O O Hf O Cd Cd Cd Te Te Te Te Cd Cd Cd Cd Te Te Te Te Cd Cd Cd Cd Te Te Te Te Cd Cd Cd Cd Te Te Te Te Cd Cd Cd Cd Te Te Te Te Cd Cd Cd Cd Te Te Te Te Cd", "substrate_atoms": 147, "positions_from_the_learned_potential_A": [[-5.34, -1.03, 6.5], [-5.35, -3.09, 7.3], [-3.56, -2.06, 8.04], [-5.34, -3.09, 9.44], [-3.57, -2.06, 10.18], [-5.34, -1.03, 10.91], [-3.56, -2.06, 12.37], [-5.34, -1.03, 13.1], [-5.34, -3.09, 13.83], [-5.34, -1.03, 15.28], [-5.34, -3.09, 16.01], [-3.56, -2.06, 16.74], [-5.34, -3.09, 18.19], [-3.56, -2.06, 18.92], [-5.34, -1.03, 19.65], [-3.52, -2.06, 21.16], [-5.35, -1.03, 21.81], [-5.34, -3.12, 22.56], [-5.31, -1.03, 23.88], [-5.36, -3.03, 24.73], [-3.8, -1.81, 25.76], [-7.12, 2.06, 6.5], [-7.13, -0.01, 7.3], [-5.34, 1.03, 8.04], [-7.12, -0.0, 9.44], [-5.35, 1.03, 10.18], [-7.12, 2.06, 10.91], [-5.34, 1.03, 12.37], [-7.12, 2.06, 13.1], [-7.12, 0.0, 13.83], [-7.12, 2.06, 15.28], [-7.12, 0.0, 16.01], [-5.34, 1.03, 16.74], [-7.12, 0.0, 18.19], [-5.34, 1.03, 18.92], [-7.12, 2.06, 19.65], [-5.38, 1.06, 21.15], [-7.14, 2.05, 21.83], [-7.17, -0.04, 22.56], [-7.09, 2.03, 23.94], [-7.05, 0.02, 24.7], [-5.34, 1.04, 25.51], [-3.56, 2.06, 6.5], [-3.57, -0.01, 7.3], [-1.78, 1.03, 8.04], [-3.56, -0.0, 9.44], [-1.79, 1.03, 10.18], [-3.56, 2.06, 10.91], [-1.78, 1.03, 12.37], [-3.56, 2.06, 13.1], [-3.56, 0.0, 13.83], [-3.56, 2.06, 15.28], [-3.56, 0.0, 16.01], [-1.78, 1.03, 16.74], [-3.56, 0.0, 18.19], [-1.78, 1.03, 18.92], [-3.56, 2.06, 19.65], [-1.76, 1.02, 21.11], [-3.56, 2.07, 21.79], [-3.54, 0.05, 22.54], [-3.59, 2.05, 24.0], [-3.57, -0.03, 24.67], [-1.78, 0.97, 25.44], [-5.34, 5.14, 6.5], [-5.35, 3.08, 7.3], [-3.56, 4.11, 8.04], [-5.34, 3.08, 9.44], [-3.57, 4.11, 10.18], [-5.34, 5.14, 10.91], [-3.56, 4.11, 12.37], [-5.34, 5.14, 13.1], [-5.34, 3.09, 13.83], [-5.34, 5.14, 15.28], [-5.34, 3.09, 16.01], [-3.56, 4.11, 16.74], [-5.34, 3.09, 18.19], [-3.56, 4.11, 18.92], [-5.34, 5.14, 19.65], [-3.57, 4.11, 21.07], [-5.34, 5.15, 21.84], [-5.31, 3.18, 22.63], [-5.33, 5.32, 24.09], [-5.4, 3.12, 24.71], [-3.63, 4.1, 25.51], [-7.12, -4.11, 6.5], [-1.78, 9.25, 7.3], [-7.12, 4.11, 8.04], [-1.78, 9.25, 9.44], [-7.13, 4.11, 10.18], [-7.12, -4.12, 10.91], [-7.12, 4.11, 12.37], [-7.12, -4.11, 13.1], [-0.0, 0.0, 13.83], [-7.12, -4.11, 15.28], [-0.0, 0.0, 16.01], [-7.12, 4.11, 16.74], [-0.0, 0.0, 18.19], [-7.12, 4.11, 18.92], [-7.12, -4.11, 19.65], [-7.15, 4.08, 21.14], [-7.12, -4.09, 21.86], [-0.07, 0.08, 22.72], [-7.17, -3.86, 24.09], [-1.79, 9.21, 24.78], [-7.18, 4.06, 25.43], [-1.78, 5.14, 6.5], [-1.78, 3.08, 7.3], [-7.12, -2.06, 8.04], [-1.78, 3.08, 9.44], [-7.13, -2.06, 10.18], [-1.78, 5.14, 10.91], [-7.12, -2.06, 12.37], [-1.78, 5.14, 13.1], [-1.78, 3.09, 13.83], [-1.78, 5.14, 15.28], [-1.78, 3.09, 16.01], [-7.12, -2.06, 16.74], [-1.78, 3.09, 18.19], [-7.12, -2.06, 18.92], [-1.78, 5.14, 19.65], [-7.11, -2.08, 21.11], [-1.77, 5.11, 21.8], [-1.84, 3.08, 22.56], [-1.68, 5.02, 24.12], [-1.94, 2.97, 24.73], [-6.74, -1.77, 25.79], [-1.78, -1.03, 6.5], [-3.57, 6.16, 7.3], [-1.78, 7.2, 8.04], [-3.56, 6.17, 9.44], [-1.79, 7.2, 10.18], [-1.78, -1.03, 10.91], [-1.78, 7.2, 12.37], [-1.78, -1.03, 13.1], [-3.56, 6.17, 13.83], [-1.78, -1.03, 15.28], [-3.56, 6.17, 16.01], [-1.78, 7.2, 16.74], [-3.56, 6.17, 18.19], [-1.78, 7.2, 18.92], [-1.78, -1.03, 19.65], [-1.78, 7.26, 21.14], [-1.79, -1.0, 21.84], [-3.47, 6.06, 22.6], [-1.9, -1.18, 24.02], [-3.4, 6.06, 24.68], [-1.73, 7.2, 25.45], [-2.96, 8.06, 47.26], [-2.14, 3.79, 47.25], [-6.25, 5.21, 47.25], [-7.34, -4.6, 47.22], [-8.0, 0.08, 47.25], [-3.94, -1.32, 47.25], [-4.75, 2.89, 47.25], [-7.34, -4.6, 44.36], [-8.22, 0.03, 44.42], [-3.79, -1.51, 44.42], [-4.68, 3.09, 44.42], [-6.45, -2.03, 43.52], [-7.35, 2.6, 43.52], [-2.89, 1.05, 43.52], [-3.78, 5.68, 43.52], [-6.46, -2.03, 40.68], [-7.35, 2.59, 40.68], [-2.89, 1.05, 40.68], [-3.78, 5.68, 40.68], [-5.56, 0.54, 39.81], [-6.45, 5.17, 39.81], [-2.0, 3.62, 39.81], [-2.89, 8.25, 39.81], [-5.57, 0.54, 36.98], [-6.46, 5.17, 36.98], [-2.0, 3.62, 36.98], [-2.89, 8.25, 36.98], [-4.67, 3.11, 36.11], [-3.78, -1.52, 36.11], [-8.24, 0.02, 36.11], [-7.35, -4.6, 36.11], [-4.68, 3.11, 33.28], [-3.78, -1.52, 33.28], [-8.24, 0.02, 33.28], [-7.35, -4.6, 33.28], [-3.78, 5.68, 32.36], [-2.88, 1.06, 32.45], [-7.36, 2.61, 32.37], [-6.47, -2.05, 32.59], [-3.74, 5.7, 29.44], [-2.84, 1.09, 29.57], [-7.62, 2.74, 29.46], [-6.76, -2.29, 29.83], [-1.25, -0.97, 28.46], [-2.05, 3.58, 28.47], [-4.71, -3.96, 28.65], [-5.68, 0.53, 29.35], [-5.19, -1.27, 27.4]], "relaxed_positions_A": [[-5.34, -1.03, 6.5], [-5.35, -3.09, 7.3], [-3.56, -2.06, 8.04], [-5.34, -3.09, 9.44], [-3.57, -2.06, 10.18], [-5.34, -1.03, 10.91], [-3.56, -2.06, 12.37], [-5.34, -1.03, 13.1], [-5.34, -3.09, 13.83], [-5.34, -1.03, 15.28], [-5.34, -3.09, 16.01], [-3.56, -2.06, 16.74], [-5.34, -3.09, 18.19], [-3.56, -2.06, 18.92], [-5.34, -1.03, 19.65], [-3.56, -2.05, 21.2], [-5.35, -1.01, 21.85], [-5.41, -3.16, 22.61], [-5.32, -1.06, 23.97], [-5.43, -3.1, 24.69], [-3.61, -2.03, 25.6], [-7.12, 2.06, 6.5], [-7.13, -0.01, 7.3], [-5.34, 1.03, 8.04], [-7.12, -0.0, 9.44], [-5.35, 1.03, 10.18], [-7.12, 2.06, 10.91], [-5.34, 1.03, 12.37], [-7.12, 2.06, 13.1], [-7.12, 0.0, 13.83], [-7.12, 2.06, 15.28], [-7.12, 0.0, 16.01], [-5.34, 1.03, 16.74], [-7.12, 0.0, 18.19], [-5.34, 1.03, 18.92], [-7.12, 2.06, 19.65], [-5.39, 1.01, 21.13], [-7.13, 2.05, 21.85], [-7.19, -0.02, 22.63], [-7.11, 2.05, 24.0], [-7.1, -0.02, 24.72], [-5.29, 1.06, 25.43], [-3.56, 2.06, 6.5], [-3.57, -0.01, 7.3], [-1.78, 1.03, 8.04], [-3.56, -0.0, 9.44], [-1.79, 1.03, 10.18], [-3.56, 2.06, 10.91], [-1.78, 1.03, 12.37], [-3.56, 2.06, 13.1], [-3.56, 0.0, 13.83], [-3.56, 2.06, 15.28], [-3.56, 0.0, 16.01], [-1.78, 1.03, 16.74], [-3.56, 0.0, 18.19], [-1.78, 1.03, 18.92], [-3.56, 2.06, 19.65], [-1.77, 0.93, 21.09], [-3.52, 2.09, 21.85], [-3.57, 0.09, 22.61], [-3.37, 2.18, 24.06], [-3.53, 0.07, 24.69], [-1.79, 0.92, 25.64], [-5.34, 5.14, 6.5], [-5.35, 3.08, 7.3], [-3.56, 4.11, 8.04], [-5.34, 3.08, 9.44], [-3.57, 4.11, 10.18], [-5.34, 5.14, 10.91], [-3.56, 4.11, 12.37], [-5.34, 5.14, 13.1], [-5.34, 3.09, 13.83], [-5.34, 5.14, 15.28], [-5.34, 3.09, 16.01], [-3.56, 4.11, 16.74], [-5.34, 3.09, 18.19], [-3.56, 4.11, 18.92], [-5.34, 5.14, 19.65], [-3.65, 4.15, 21.09], [-5.35, 5.13, 21.85], [-5.3, 3.06, 22.64], [-5.33, 5.2, 23.99], [-5.32, 3.1, 24.72], [-3.65, 4.17, 25.65], [-7.12, -4.11, 6.5], [-1.78, 9.25, 7.3], [-7.12, 4.11, 8.04], [-1.78, 9.25, 9.44], [-7.13, 4.11, 10.18], [-7.12, -4.12, 10.91], [-7.12, 4.11, 12.37], [-7.12, -4.11, 13.1], [0.0, 0.0, 13.83], [-7.12, -4.11, 15.28], [0.0, 0.0, 16.01], [-7.12, 4.11, 16.74], [0.0, 0.0, 18.19], [-7.12, 4.11, 18.92], [-7.12, -4.11, 19.65], [-7.09, 4.08, 21.12], [-7.17, -4.09, 21.84], [0.01, 0.05, 22.65], [-7.33, -4.01, 24.05], [-1.8, 9.25, 24.72], [-7.19, 4.13, 25.4], [-1.78, 5.14, 6.5], [-1.78, 3.08, 7.3], [-7.12, -2.06, 8.04], [-1.78, 3.08, 9.44], [-7.13, -2.06, 10.18], [-1.78, 5.14, 10.91], [-7.12, -2.06, 12.37], [-1.78, 5.14, 13.1], [-1.78, 3.09, 13.83], [-1.78, 5.14, 15.28], [-1.78, 3.09, 16.01], [-7.12, -2.06, 16.74], [-1.78, 3.09, 18.19], [-7.12, -2.06, 18.92], [-1.78, 5.14, 19.65], [-7.04, -2.01, 21.09], [-1.78, 5.09, 21.84], [-1.78, 3.09, 22.21], [-1.78, 4.91, 24.06], [-1.77, 3.08, 25.24], [-7.03, -2.02, 25.66], [-1.78, -1.03, 6.5], [-3.57, 6.16, 7.3], [-1.78, 7.2, 8.04], [-3.56, 6.17, 9.44], [-1.79, 7.2, 10.18], [-1.78, -1.03, 10.91], [-1.78, 7.2, 12.37], [-1.78, -1.03, 13.1], [-3.56, 6.17, 13.83], [-1.78, -1.03, 15.28], [-3.56, 6.17, 16.01], [-1.78, 7.2, 16.74], [-3.56, 6.17, 18.19], [-1.78, 7.2, 18.92], [-1.78, -1.03, 19.65], [-1.77, 7.25, 21.12], [-1.77, -1.04, 21.85], [-3.47, 6.13, 22.6], [-1.83, -1.06, 23.99], [-3.48, 6.09, 24.69], [-1.76, 7.13, 25.41], [-2.85, 7.42, 47.27], [-2.03, 3.14, 47.27], [-6.14, 4.57, 47.26], [-7.23, -5.24, 47.23], [-7.89, -0.56, 47.26], [-3.83, -1.97, 47.26], [-4.64, 2.25, 47.26], [-7.24, -5.25, 44.37], [-8.11, -0.62, 44.43], [-3.68, -2.15, 44.43], [-4.57, 2.45, 44.43], [-6.35, -2.68, 43.53], [-7.24, 1.95, 43.53], [-2.78, 0.41, 43.53], [-3.67, 5.04, 43.53], [-6.35, -2.68, 40.7], [-7.24, 1.95, 40.7], [-2.78, 0.41, 40.7], [-3.68, 5.04, 40.7], [-5.45, -0.1, 39.83], [-6.35, 4.52, 39.83], [-1.89, 2.98, 39.83], [-2.78, 7.61, 39.83], [-5.46, -0.11, 37.0], [-6.35, 4.52, 37.0], [-1.89, 2.98, 37.0], [-2.78, 7.61, 37.0], [-4.56, 2.47, 36.13], [-3.67, -2.16, 36.13], [-8.13, -0.62, 36.13], [-7.24, -5.25, 36.13], [-4.57, 2.47, 33.29], [-3.68, -2.16, 33.29], [-8.13, -0.62, 33.29], [-7.24, -5.25, 33.29], [-3.66, 5.03, 32.44], [-2.78, 0.43, 32.45], [-7.25, 1.96, 32.39], [-6.36, -2.68, 32.48], [-3.55, 5.03, 29.62], [-2.76, 0.62, 29.64], [-7.35, 2.08, 29.56], [-6.49, -2.67, 29.68], [-1.11, -1.58, 28.66], [-1.87, 3.04, 28.43], [-4.5, -4.62, 28.72], [-5.5, -0.05, 28.85], [-3.83, -2.03, 27.74]], "largest_force_eV_per_A": 0.069}, "notes_on_the_results": {"warnings": ["CdTe's bare levels, and so the dipole, are those of its partly filled plane, and may be far from a real surface's. So may the line-up, where the crystals hardly bond.", "The joined cell has rearranged, moving an atom of Cd in CdTe by 3.1 Å, and another search could end elsewhere.", "Alone, the slab of CdTe has rearranged, moving an atom of Cd by 3.3 Å, much as in the joined cell. Its bare levels are that slab's, and the work is measured against it."]}, "run_times": ["structure search with the learned potential PET-MAD and D3 (195 atoms): 443 s on 16 vCPUs (Intel Xeon).", "r²SCAN+rVV10 potentials and edges of a bulk crystal in our DFT code, 2 runs (2 to 3 atoms): 4 to 7 s each on 16 vCPUs (AMD EPYC, Intel Xeon).", "HSE06 band edges of a bulk crystal in our DFT code, 2 runs (2 to 3 atoms): 8 to 9 s each on 16 vCPUs (AMD EPYC, Intel Xeon).", "r²SCAN+rVV10 relaxation of a slab in our DFT code, 5 runs (48 to 195 atoms): 51 to 1,754 s each on 16 vCPUs (AMD EPYC).", "r²SCAN+rVV10 single point of a slab in our DFT code, 2 runs (195 atoms): 397 to 406 s each on 60 vCPUs (AMD EPYC).", "r²SCAN+rVV10 single point of a slab in our DFT code, 3 runs (48 to 147 atoms): 70 to 313 s each on 16 vCPUs (AMD EPYC)."]}